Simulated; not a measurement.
{"formula": "FrSeH", "space_group": "I4/m", "property": "effective masses", "method": {"name": "r²SCAN+rVV10 without spin–orbit coupling or phonons, as the bare bands' conductivity masses, averaged over each edge's carriers at 300 K", "program": "The DFT code and BoltzTraP2 26.3.1", "known_error": "In our tests against HSE06 with spin–orbit coupling, r²SCAN's mean masses were 8% off for the electrons of 12 semiconductors and 13% off for the holes of nine, which were mostly too light."}, "notes": ["A carrier's mass is the harmonic mean over directions.", "The distance to the next band is the least at one k-point, among the states within 0.1 eV of the edge.", "Spin–orbit coupling on its heavy atoms can change the masses markedly.", "The remaining notes are on the crystal's structure and ground state.", "Nearly all the compounds of Fr from which the hull is built are copies of like elements' compounds, so a missing competing phase is likelier than usual.", "The gap in r²SCAN+rVV10 is typically 20 to 30% too narrow, by our tests.", "With spin–orbit coupling a gap in r²SCAN+rVV10 is usually too narrow, so it needn't be nearer the real one than the gap without."], "structure": {"cell": {"a": 8.568, "c": 9.547}, "sites": [["Fr", "4d", 0, 0.5, 0.25], ["Fr", "4e", 0, 0, 0.2408], ["H", "8h", 0.2542, 0.4199, 0], ["Se", "8h", 0.247, 0.7475, 0]], "relaxed_in": "r²SCAN+rVV10", "starting_structure": "a guess, made by putting other elements into another crystal's structure, with its cell estimated from like compounds, by learned potentials and a fit to DFT's volumes"}, "values": {"electron_mass_mₑ": 0.26, "electron_masses_by_direction_mₑ": {"in the ab plane": 0.26, "along c": 0.28}, "electron_density_of_states_mass_mₑ": 0.26, "effective_density_of_conduction_states_at_300_K_per_cm3": 3.2e+18, "conduction_bottom_at": "Γ", "distance_to_the_next_conduction_band_eV": 0.14, "hole_mass_mₑ": 1.5, "hole_masses_by_direction_mₑ": {"in the ab plane": 2.7, "along c": 0.76}, "hole_density_of_states_mass_mₑ": 2.2, "effective_density_of_valence_states_at_300_K_per_cm3": 8.3e+19, "valence_top_at": "Γ", "distance_to_the_next_valence_band_eV": 0.0}, "ground_state": {"method": "r²SCAN+rVV10", "program": "dft", "energy_above_hull_meV_per_atom": 0, "magnetic_order": "none"}, "run_times": {"this_property": ["r²SCAN+rVV10 single point with band energies, 6 runs (12 atoms, 3×3×3 k-mesh): from 6 s (bands at 32 k-points) to 46 s (bands at 320 k-points) on 16 vCPUs, summing to 2.1 min.", "BoltzTraP2, band interpolation and Boltzmann transport (12 atoms, 10 bands, 489 irreducible k-points): 31 s on 4 vCPUs (AMD EPYC).", "Together these used 36 vCPU-minutes."]}}